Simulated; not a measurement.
{"property": "how strain changes a point defect's energies", "host": "germanium", "formula": "Ge", "defect": "B on a site of Ge", "symbol": "B_Ge", "method": "Plane-wave PAW DFT, in a supercell of 256 sites with one k-point away from Γ, Gaussian smearing of 0.01 eV and no symmetry, at 0 K and without vibrations, dispersion or spin–orbit coupling. Each charge starts from its own lowest site, structure and spin, which a search of many sites, rebonded shapes and random moves had found in r²SCAN and HSE06, without strain and with an older build. HSE06 relaxed the atoms to 0.005 eV/Å without strain, and to 0.01 at each strain of the series. DD-r²SCAN and r²SCAN each moved the atoms again, without strain. Each method has its own lattice and elastic constants, and its cutoff's middle is 390 eV in HSE06, 450 eV in DD-r²SCAN and 450 eV in r²SCAN. DD-r²SCAN is a dielectric-dependent global hybrid on r²SCAN, whose 5.8% of exact exchange is the inverse of r²SCAN's optical permittivity. Each relaxed cell was searched for lower electronic states. A strained one starts from the unstrained structure and magnetic order, so another form may come lower under strain. Dipoles come from the stress less the perfect supercell's, averaged over the defect's own symmetry. Charged formation energies have Kumagai and Oba's correction, with r²SCAN's static permittivity and its slope in the strain. Their dipoles take the band edge's own slope, in place of the program's estimated offset.", "known_error": "Against measurements, and as a share of their mean size, HSE06 missed the volumes of 12 dopants in Si, Ge, GaAs and diamond by 20% on average, the pressure shifts of 16 levels in Si, Ge, GaAs and InP by 19%, and the traceless dipoles of 6 defects in Si and diamond by 26%, with every clear sign right. Most of those levels' shifts are largely the band's own. No other host was checked, and so no oxide or nitride.", "definitions": "Strain and stress are positive in tension. The conventional cell's a lies along x and its b in the plane of x and y, and tensors are listed as xx, yy, zz, yz, xz and xy. The elastic dipole is minus the formation energy's slope in the strain, with the atoms' chemical potentials fixed. The relaxation volume is that energy's slope in the pressure, where 1 Å³ is 6.24 meV/GPa. It's the crystal's change of volume at a fixed number of sites. An atom's listed neighbours are only its nearest, and may leave out bonds that are over about a tenth longer. A charged defect's values depend on where its electrons go, and have the Fermi level tied to the valence band's top unless they name the conduction band. Where a strain splits either edge, dipoles and slopes take its mean, while the series takes the highest valence state and the lowest conduction one. Germanium's gap and conduction edge are taken at L, as in the real crystal, though a method can put Γ lower. Under biaxial strain the crystal is a film on the named plane with a free face, and under uniaxial stress a bar along the named direction with free sides, both by linear elasticity.", "notes": ["In this host relaxation volumes, and the slopes that follow from them, depend on the supercell's size. In r²SCAN a larger supercell changed 9 of 13 tested states' relaxation volumes in this host by 12 to 36%."], "host_crystal": {"space_group": "Fd-3m", "a_b_c_Å": {"HSE06": [5.686, 5.686, 5.686], "DD-r²SCAN": [5.667, 5.667, 5.667], "r²SCAN": [5.676, 5.676, 5.676]}, "volume_per_atom_Å3": {"HSE06": 22.98, "DD-r²SCAN": 22.75, "r²SCAN": 22.86}, "bulk_modulus_GPa": {"HSE06": 72, "DD-r²SCAN": 74, "r²SCAN": 72}, "elastic_constants_in_HSE06_GPa": {"C11": 128, "C12": 44, "C44": 68}, "band_gap_eV": {"HSE06": 0.74, "DD-r²SCAN": 0.67, "r²SCAN": 0.43}, "gap_under_pressure_meV_per_GPa": {"HSE06": 50.6, "DD-r²SCAN": 48.3, "r²SCAN": 46.5}, "dipole_to_add_per_unit_charge_for_the_conduction_band_in_HSE06_eV": [3.7, 3.7, 3.7, 0.0, 0.0, 0.0]}, "states": [{"charge": -1, "net_spin_μB": 0, "structure_in_HSE06": {"point_group_within_0.04_Å": "-43m", "in_words": "One B has 4 Ge at 2.15 Å, and lies on a site of Ge, which in the perfect crystal has 4 neighbours at a mean 2.46 Å. The host's other largest moves are Ge by 0.31 Å, Ge by 0.31 Å, Ge by 0.31 Å and Ge by 0.31 Å.", "nearest_atoms_Å": ["B 0.00 0.00 0.00", "Ge 1.24 -1.24 -1.24", "Ge -1.24 1.24 -1.24", "Ge -1.24 -1.24 1.24", "Ge 1.24 1.24 1.24"]}, "Bader_charges_and_volumes_in_HSE06": "B -0.35 e and 13.3 Å³", "elastic_dipole_eV": {"HSE06": [-10.3, -10.3, -10.3, 0.0, 0.0, 0.0], "DD-r²SCAN": [-10.2, -10.2, -10.2, 0.0, 0.0, 0.0], "r²SCAN": [-10.1, -10.1, -10.1, 0.0, 0.0, 0.0]}, "relaxation_volume_Å3": {"HSE06": -22.9, "DD-r²SCAN": -22.2, "r²SCAN": -22.5}, "relaxation_volume_with_the_Fermi_level_at_the_conduction_band_Å3": {"HSE06": -31.0, "DD-r²SCAN": -29.9, "r²SCAN": -30.0}, "slopes_of_the_formation_energy": {"meV_per_%_of_biaxial_strain": {"(0 0 1)": {"HSE06": 135, "DD-r²SCAN": 133, "r²SCAN": 131}}, "meV_per_%_of_strain_under_uniaxial_stress": {"[1 1 0]": {"HSE06": 66, "DD-r²SCAN": 65, "r²SCAN": 64}}}}], "agreement_of_the_methods": "Each of the defect's volumes and slopes has 3 methods. Of the 4 that aren't close to zero, they agree on every sign, and their range is a median 3% of the largest size.", "series_in_HSE06": {"hydrostatic_pressure": {"volume_change_%": [-1.5, 0.0, 1.5], "pressure_GPa": [1.13, 0.0, -1.04], "band_gap_eV": [0.796, 0.74, 0.686], "charge_-1": {"change_in_formation_energy_meV": [-159, 0, 152], "mean_distance_from_B_to_its_4_nearest_Ge_Å": [2.14, 2.151, 2.163]}}, "biaxial_strain_on_(0 0 1)": {"strain_%": [-2.0, -1.0, 0.0, 1.0, 2.0], "stress_GPa": [-3.05, -1.47, 0.0, 1.36, 2.62], "volume_change_per_unit_strain": 1.3, "band_gap_eV": [0.715, 0.735, 0.74, 0.598, 0.45], "rise_of_the_valence_top_beyond_its_mean_slope_meV": [101, 48, 0, 91, 179], "what_spin–orbit_coupling_would_add_to_that_rise_meV": [1, 0, 0, -35, -54], "charge_-1": {"change_in_formation_energy_meV": [-380, -185, 0, 42, 82], "mean_distance_from_B_to_its_4_nearest_Ge_Å": [2.131, 2.141, 2.151, 2.162, 2.172]}}, "uniaxial_stress_along_[1 1 0]": {"strain_%": [-1.0, 0.0, 1.0], "stress_GPa": [-1.42, 0.0, 1.35], "volume_change_per_unit_strain": 0.64, "band_gap_eV": [0.639, 0.74, 0.616], "rise_of_the_valence_top_beyond_its_mean_slope_meV": [68, 0, 44], "what_spin–orbit_coupling_would_add_to_that_rise_meV": [-27, 0, -12], "charge_-1": {"change_in_formation_energy_meV": [-135, 0, 21], "mean_distance_from_B_to_its_4_nearest_Ge_Å": [2.146, 2.151, 2.156]}}}, "run_times": ["HSE06 relaxation and search for lower states of the perfect supercell, in the DFT code (256 atoms): 84 s on one H200.", "HSE06 relaxation and search for lower states, in the DFT code (256 atoms): 86 s on one H200.", "HSE06 relaxations and searches for lower states under strain of the perfect supercell, in the DFT code, 3 runs (256 atoms): 146 to 266 s each on one H200.", "HSE06 relaxations and searches for lower states under strain, in the DFT code (256 atoms): 619 s on one H200.", "DD-r²SCAN relaxation and search for lower states of the perfect supercell, in the DFT code (256 atoms): 108 s on one H200.", "DD-r²SCAN relaxation and search for lower states, in the DFT code (256 atoms): 111 s on one H200.", "r²SCAN relaxation and search for lower states of the perfect supercell, in the DFT code (256 atoms): 252 s on 32 vCPUs (AMD EPYC).", "r²SCAN relaxation and search for lower states, in the DFT code (256 atoms): 236 s on 32 vCPUs (AMD EPYC)."]}